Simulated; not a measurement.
{"formula": "RbCe2(PO4)3", "space_group": "R-3c", "property": "relaxed structure and formation energy", "method": {"name": "r²SCAN", "program": "dft", "known_error": "On oxides and halides in our tests, it missed measured formation enthalpies by 0.07 eV per atom and volumes by 1% on average. Its competing phases and elements may have used any of our builds. Put on one zero, their energies agreed within 0.13 meV per atom in nine of ten, but about one magnetic run in fifty ended in another state."}, "notes": ["A learned potential took the relaxation's first steps, and DFT finished it. No distortion of lower symmetry was looked for, except any that an order of spins or orbitals brings, so the crystal may be unstable against one.", "The hull is built from a list of measured and predicted phases of these elements, in the same method. Most of those were relaxed by a learned potential and then loosely by DFT, which in a few left the potential's cell as it was.", "A label such as O1 counts that element's sites, in the structure's order.", "The formation energy is relative to bcc Rb, fcc Ce, black P (measured enthalpies usually start from red P or else from white P, which lies higher) and O₂ molecules.", "Our list of phases has no other structure of this formula, so none was compared.", "The gap in r²SCAN is typically 20 to 30% too narrow, by our tests."], "structure": {"cell": {"a": 9.116, "c": 25.547}, "sites": [["Rb", "6b", 0, 0, 0], ["Ce", "12c", 0, 0, 0.1517], ["P", "18e", 0.2916, 0, 0.25], ["O", "36f", 0.0217, 0.2011, 0.9043], ["O", "36f", 0.0427, 0.2175, 0.2021]], "relaxed_in": "r²SCAN", "before_relaxation": {"source": "a guess, made by putting other elements into another crystal's structure, and relaxing or resizing it with learned potentials", "space_group": "R-3c", "cell": {"a": 9.074, "c": 25.687}, "sites": [["Rb", "6b", 0, 0, 0], ["Ce", "12c", 0, 0, 0.1516], ["P", "18e", 0.2894, 0, 0.25], ["O", "36f", 0.0236, 0.2033, 0.9035], ["O", "36f", 0.0463, 0.2176, 0.2026]]}}, "values": {"formation_energy_eV_per_atom": -2.908, "energy_above_hull_meV_per_atom": 0, "cohesive_energy_eV_per_atom": 5.85, "band_gap_eV": 1.8, "gap_is_direct": true, "least_direct_gap_eV": 1.8, "density_g_per_cm3": 3.53, "volume_Å3_per_atom": 17.02, "magnetic_order": "none", "dimensions_of_bonding": 3, "is_polar": false, "nearest_neighbours_Å": {"P–O": 1.54, "Ce–O": 2.23, "Rb–O": 3.0}, "neighbours": {"Rb": "12 O (6 at 3.00 and 6 at 3.71 Å) [6 more O at 4.37 Å]", "Ce": "6 O (3 at 2.23 and 3 at 2.26 Å) [CeO₆ octahedron, angles 84 to 96°]", "P": "4 O at 1.54 Å", "O1": "1 P at 1.54 Å, 1 Ce at 2.26 Å and 1 Rb at 3.00 Å", "O2": "1 P at 1.54 Å, 1 Ce at 2.23 Å and 1 Rb at 3.71 Å"}, "shortest_distances_of_other_pairs_Å": {"Rb–Ce": 3.88, "Rb–P": 3.88}, "lowest_mixture_of_other_formulas": [{"formula": "Ce2O(PO4)2", "space_group": "Cmce", "share_of_atoms": 0.361, "formation_energy_eV_per_atom": -3.044, "structure_is_by_analogy": true}, {"formula": "Rb2Ce(PO4)2", "space_group": "I4_1/amd", "share_of_atoms": 0.361, "formation_energy_eV_per_atom": -2.791, "structure_is_by_analogy": true}, {"formula": "CeP2O7", "space_group": "P2_12_12_1", "share_of_atoms": 0.278, "formation_energy_eV_per_atom": -2.79, "structure_is_by_analogy": true}], "energy_above_that_mixture_meV_per_atom": -25}, "notes_on_the_results": {"notes": ["Through its 6 O, Ce shares corners with 6 P. Through its 4 O, P shares corners with 4 Ce. That count leaves out Rb.", "The relaxed crystal is itself among the listed phases, one built by analogy with a form of RbTi₂P₃O₁₂.", "No moments survive from a start with parallel spins.", "The band gap is direct, at Γ."]}, "run_times": {"relaxation_and_ground_state": ["The learned potential PET-MAD, first guess at the structure, which DFT may not use (36 atoms): 14 s on 4 vCPUs (AMD EPYC).", "r²SCAN single point (36 atoms, 16 k-points, spin-polarised): 30 s on 4 vCPUs (Intel Xeon).", "r²SCAN single point (36 atoms, 4×4×4 k-mesh): 11 s on 16 vCPUs (Intel Xeon).", "r²SCAN relaxation (36 atoms, 16 k-points, 5 steps): 16 s on 16 vCPUs (Intel Xeon).", "r²SCAN single point with band energies (36 atoms, 16 k-points, bands at 26 k-points): 20 s on 16 vCPUs (Intel Xeon).", "r²SCAN single point with band energies (36 atoms, 16 k-points, bands at 3 k-points): 27 s on 4 vCPUs (Intel Xeon).", "Together these used 17 vCPU-minutes."]}}